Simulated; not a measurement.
{"formula": "Ba7CaIr2O12", "space_group": "R32", "property": "Bader charges", "method": {"name": "r²SCAN, with Bader's analysis of the density", "program": "our DFT code", "known_error": "In our tests on over 100 crystals, our DFT code's and VASP's mean charges of an element differed by 0.01 e in the median, and by about 0.3 e at most, in perchlorates, where our DFT code's match a calculation with all the electrons."}, "notes": ["Sites are numbered by element in the order of the structure's list, and are given only where an element's atoms differ by 0.05 e or more.", "A Bader charge is not an oxidation state: in a salt it's usually smaller, and in an alloy it also counts how the atoms share the space.", "Our own script averages the atoms' charges, and gives any maximum of the density on a bond between two like atoms of a non-metal or metalloid to those atoms.", "The values leave out spin–orbit coupling.", "The remaining notes are on the crystal's structure and ground state.", "The ground state's two gaps alone don't show whether spin–orbit coupling has inverted the bands.", "The magnetic orders were compared without spin–orbit coupling, which is strong on Ir, and can change which is lowest.", "r²SCAN can choose the wrong magnetic order, or give one to a crystal that really has none."], "caution": "The crystal's structure or ground state is in some doubt; see the notes after the results.", "structure": {"cell": {"a": 10.262, "c": 12.195}, "sites": [["Ba", "3a", 0, 0, 0], ["Ba", "9d", 0.3645, 0, 0], ["Ba", "9e", 0.6385, 0, 0.5], ["Ca", "3b", 0, 0, 0.5], ["Ir", "6c", 0, 0, 0.2583], ["O", "18f", 0.0202, 0.1739, 0.1599], ["O", "18f", 0.0192, 0.8495, 0.6406]], "relaxed_in": "r²SCAN", "starting_structure": "a guess, made by putting other elements into another crystal's structure, and relaxing or resizing it with learned potentials"}, "values": {"mean_charges_e": {"Ba": 1.52, "Ca": 1.52, "Ir": 1.58, "O": -1.28}, "charges_of_unlike_sites_e": {"Ba1": 1.45, "Ba2": 1.53, "Ba3": 1.54}, "mean_basin_volumes_Å3": {"Ba": 23.5, "Ca": 12.4, "Ir": 12.2, "O": 14.1}}, "ground_state": {"method": "r²SCAN", "program": "our DFT code", "energy_above_hull_meV_per_atom": 8, "magnetic_order": "ferromagnetic", "kind_of_order_is_decided_in_this_method": false}, "notes_on_the_results": {"notes": ["The remaining notes are on the crystal's structure and ground state.", "The magnetic order is undecided, since the lowest states are too close to rank with confidence.", "The gap depends on the order: in r²SCAN and on the same k-points, another state, with opposed spins and no net moment, has a gap that is 0.19 eV wider.", "A distortion to a lower symmetry strains the crystal by up to 0.6% and shifts atoms by up to 0.04 Å, which is averaged out in the structure that is given.", "Without a U, the gap in r²SCAN of a compound with moments on an open d shell can be several times too narrow."]}, "run_times": {"this_property": ["Our DFT code, r²SCAN single point with Bader charges (22 atoms, 108 k-points, spin-polarised): 74 s on 16 vCPUs (AMD EPYC)."]}}